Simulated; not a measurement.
{"series": "Adsorption of single atoms on graphite(0001)", "what_changes": "the element", "about": "These values are gathered from the members' own records, and the series may have further members that aren't given here. A pair of members is compared in the methods that have both. The methods disagree on it if two put it in opposite orders, each by more than any stated margin, and it's otherwise too close to tell if one is within that margin. Signs are counted likewise. A percentage is null where the mean size is within the margin. Agreement between methods doesn't show that they're right.", "quantities": [{"quantity": "adsorption energy, in eV", "methods_and_checks": ["Plane-wave PAW DFT, with one adsorbate in a periodic slab's cell. A learned potential proposed the poses, r²SCAN+rVV10 relaxed the best, and the other functionals took its lowest structure, which they relaxed again on metals and left as it was elsewhere, so another form may be lower in them. Each value is for the lowest structure found in which the adsorbate stays whole, counted from the clean slab and the free adsorbate, and is negative for binding. A member that reacted in every start, or in effect in its lowest structure, is missing. Reactions weren't searched for and no barrier was calculated, so a member with no remark on a lower product may be only metastable too. Members can also differ in their cell, as each one's coverage shows, and unlike surfaces in their slab's thickness and in how fully they're ended."], "members": [{"member": "H", "note": "0.8 per nm²; H bonded to the surface's C at 1.12 Å; its class is unchecked against measurements", "r²SCAN+rVV10": -0.84, "rev-vdW-DF2": -0.95, "RPBE-D3": -0.8}, {"member": "N", "note": "0.8 per nm²; N bonded to the surface's C at 1.46 Å; its class is unchecked against measurements", "r²SCAN+rVV10": -0.39, "rev-vdW-DF2": -0.73, "RPBE-D3": -0.55}, {"member": "O", "note": "0.8 per nm²; O bonded to the surface's C at 1.45 Å; its class is unchecked against measurements", "r²SCAN+rVV10": -1.74, "rev-vdW-DF2": -2.09, "RPBE-D3": -1.71}, {"member": "F", "note": "0.8 per nm²; F bonded to the surface's C at 1.52 Å; its class is unchecked against measurements", "r²SCAN+rVV10": -1.55, "rev-vdW-DF2": -1.9, "RPBE-D3": -1.53}, {"member": "Cl", "note": "0.8 per nm²; no bond to the surface; its class is unchecked against measurements", "r²SCAN+rVV10": -0.89, "rev-vdW-DF2": -1.03, "RPBE-D3": -0.96}], "agreement": {"margin": 0.05, "all methods": {"on_each_member's_sign": {"agree": 5, "disagree": 0}, "on_each_pair's_order": {"agree": 9, "disagree": 0, "too_close_to_tell": 1}}, "rev-vdW-DF2 against r²SCAN+rVV10": {"on_each_member's_sign": {"agree": 5, "disagree": 0}, "on_each_pair's_order": {"agree": 9, "disagree": 0, "too_close_to_tell": 1}, "mean_difference": -0.258, "mean_absolute_difference_as_percent_of_the_mean_size": 23.8, "mean_absolute_difference_in_changes_between_members_as_percent_of_their_mean_size": 20.2}, "RPBE-D3 against r²SCAN+rVV10": {"on_each_member's_sign": {"agree": 5, "disagree": 0}, "on_each_pair's_order": {"agree": 9, "disagree": 0, "too_close_to_tell": 1}, "mean_difference": -0.028, "mean_absolute_difference_as_percent_of_the_mean_size": 5.9, "mean_absolute_difference_in_changes_between_members_as_percent_of_their_mean_size": 14.7}}}]}